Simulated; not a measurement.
{"material": "Fm-3m SrS(100) on Pmn2₁ AgCd₂GaS₄(100)", "family": "junctions of semiconductors and insulators", "design": {"substrate": "AgCd2GaS4", "film": "SrS", "fit": 1}, "method": "One abrupt interface between two stoichiometric slabs in vacuum, at 0 K, with the film strained to the substrate. Indices are on the axes of each space group's standard setting. Each crystal was relaxed beforehand in r²SCAN+rVV10 in VASP. The learned potential PET-MAD ranked its faces and endings, and with D3 chose the arrangement, and but for magnetic metals and some other magnets set the film's thinning and inner displacements and each slab's far face, which DFT holds as they are. r²SCAN+rVV10 in our DFT code (PAW, 480 eV, dipole correction) relaxed up to 6 Å on each side of the interface, and the same atoms of each slab alone, for up to three pairs of endings. The values are those of the pair with the highest work of separation less the cost of its two cuts, which is the potential's less what the bare slabs gain in DFT. Band edges are those of the unstrained bulk crystals in HSE06, plus any spin–orbit shift from r²SCAN in VASP, lined up by the atoms' potentials in each slab's middle, and followed to the interface along any field there.", "check_against_measurements": {"summary": "The valence offsets were compared with published measurements on 103 pairs, whatever face was measured, and the conduction offsets on 40, many of them derived from measured gaps. They were 0.91 and 0.93 eV off (root mean square). Half of the valence offsets were within 0.38 eV, but 19 missed by over 1 eV, and the worst by 3.9 eV. Sorted afterwards, those with a face that is said to be made neutral by a partly filled plane, or with a warning of a field, did no better than predicting no change, and those with a gap of over 6 eV were about 1.2 eV off. The work and the dipole are unchecked. About a fifth of the library was added after this comparison: most of its magnets, ordered alloys and semimetals, every crystal of over 24 atoms, and those with Pr, Nd or a noble gas.", "properties": {"valence offset": {"bar": "missed, with a mean error in a change of 0.92 eV, against a bar of 0.35 and 1.76 for predicting no change", "least_change_taken_as_resolved": "0.95 eV"}, "conduction offset": {"bar": "missed, with a mean error in a change of 0.70 eV, against a bar of 0.35 and 1.42 for predicting no change", "least_change_taken_as_resolved": "0.95 eV"}}}, "known_limit": "Our DFT code often warns that a k-mesh, which is shifted off Γ, lacks the crystal's symmetry. For 107 bulk crystals with that warning, the HSE06 gaps were within 0.1 eV of VASP's. Its effect on the slabs is untested.", "warnings": ["Nothing tests how far the two crystals would react in time, or whether this interface could be grown. Other faces, endings or oxygen contents can give very different values."], "substrate": {"formula": "AgCd2GaS4", "space_group": "Pmn2_1", "lattice_lengths_A": [8.135, 6.902, 6.609], "face": "(100)", "cells_in_the_ending": 1, "outer_planes_before_relaxing": "Cd₂S₂, AgGaS₂ at 2.2 Å", "on_the_relaxed_bare_face": "each element's outermost atom lies at a depth of 0.0 Å for S, 0.9 Å for Cd, 2.3 Å for Ag and 2.4 Å for Ga", "hse06_gap_eV": 2.23, "r2scan_rvv10_gap_without_spin_orbit_coupling_eV": 1.56, "spin_orbit_coupling_included": true, "bare_ionisation_energy_eV": 6.57, "bare_electron_affinity_eV": 4.34}, "film": {"formula": "SrS", "space_group": "Fm-3m", "lattice_lengths_A": [6.025, 6.025, 6.025], "face": "(100)", "cells_in_the_ending": 1, "outer_planes_before_relaxing": "SrS, SrS at 3.0 Å", "on_the_relaxed_bare_face": "each element's outermost atom lies at a depth of 0.0 Å for S and 0.0 Å for Sr", "note": "The lattice lengths are the unstrained crystal's, and the bare levels the strained film's.", "hse06_gap_eV": 3.42, "r2scan_rvv10_gap_without_spin_orbit_coupling_eV": 2.86, "spin_orbit_coupling_included": true, "bare_ionisation_energy_eV": 5.14, "bare_electron_affinity_eV": 1.73}, "fit": "5 cells of SrS(100) on 2 of AgCd₂GaS₄(100), with [01-3] along [01-1], in 91.2 Å² and 156 atoms; the film is strained by +2.5% and −1.9% in the plane and +0.1% along its normal", "values": {"valence_offset_eV": -0.47, "conduction_offset_eV": 0.72, "work_of_separation_J_per_m2": 0.47, "shortest_distance_across_A": 2.65, "interface_dipole_eV": -1.9, "alignment": "straddling (type I), with the lower conduction edge in AgCd₂GaS₄ and the higher valence edge in AgCd₂GaS₄"}, "standard_errors": {"valence_offset_eV": 0.37, "conduction_offset_eV": 0.37, "interface_dipole_eV": 0.35, "shortest_distance_across_A": 0.15}, "definitions": {"valence_offset_eV": "The film's valence edge less the substrate's.", "conduction_offset_eV": "The film's conduction edge less the substrate's.", "work_of_separation_J_per_m2": "The energy to part the interface into two relaxed slabs, with the film still strained.", "shortest_distance_across_A": "The shortest distance between an atom of the substrate and one of the film.", "interface_dipole_eV": "How far joining raises the film's levels against the substrate's, from where a common vacuum level puts them.", "standard_errors": "Rough allowances for tied endings, a field in a slab, charge in r²SCAN's bands or a semimetal's gap on the k-mesh. They aren't statistical, and leave out the method's own error."}, "search": ["the learned potential PET-MAD, with D3's dispersion, relaxed 32 placings of 2 pairs of endings, and has a work of separation of 0.48 J/m² for this one", "AgCd₂GaS₄ ends, before relaxing and in one cell of its face, in Cd₂S₂, AgGaS₂ at 2.2 Å", "SrS ends, before relaxing and in one cell of its face, in SrS, SrS at 3.0 Å"], "other_endings": ["in the same DFT with AgCd₂GaS₄ ending in AgGaS₂, Cd₂S₂ at 2.0 Å, which ranks 0.01 J/m² behind: valence offset +0.26 eV, conduction offset +1.45 eV, dipole −1.20 eV and work of separation 0.46 J/m², with a bare ionisation energy of 6.60 eV for AgCd₂GaS₄ and S–Ga nearest across (its joined cell's furthest atom, of Ga, moved 1.02 Å)", "another pair of endings ties with the first, in this ranking or in the potential's alone, so its values could have come first"], "bonding": "shortest distance across 2.65 Å (S–Cd, the film's atom first); contacts within 1.17 times their covalent radii and 0.7 Å of both atoms' shortest: S–Cd 3.3 per nm² at 2.65–2.79 Å, Sr–S 3.3 per nm² at 2.88–3.00 Å, Sr–Cd 1.1 per nm² at 3.84 Å", "structure": {"cell_A": [[6.609, 6.902, 0.0], [-6.609, 6.902, 0.0], [0.0, 0.0, 53.76]], "symbols": "Ag Ga S S S Cd Cd S Ag Ga S S S Cd Cd S Ag Ga S S S Cd Cd S Ag Ga S S S Cd Cd S Ag Ga S S S Cd Cd S Ag Ga S S S Cd Cd S Ag Ga S S S Cd Cd S Ag Ga S S S Cd Cd S Ag Ga S S S Cd Cd S Ag Ga S S S Cd Cd S Ag Ga S S S Cd Cd S Ag Ga S S S Cd Cd S Sr S Sr S Sr S Sr S Sr S Sr S Sr S Sr S Sr S Sr S Sr S Sr S Sr S Sr S Sr S Sr S Sr S Sr S Sr S Sr S Sr S Sr S Sr S Sr S Sr S Sr S Sr S Sr S Sr S Sr S", "substrate_atoms": 96, "positions_from_the_learned_potential_A": [[3.53, 6.31, 7.43], [0.28, 0.88, 7.45], [-0.7, 12.84, 6.82], [-4.35, 8.34, 6.73], [-0.75, 9.13, 8.9], [0.03, 4.65, 8.85], [-3.31, 9.13, 8.88], [2.57, 4.67, 9.11], [0.05, 1.03, 11.07], [3.32, 5.68, 11.0], [-4.03, 7.85, 10.97], [-1.01, 12.52, 10.98], [2.57, 4.67, 12.89], [-3.27, 9.15, 13.01], [0.03, 4.66, 13.05], [-0.74, 9.14, 13.17], [3.31, 5.79, 15.06], [0.01, 1.21, 15.06], [-0.76, 12.88, 15.06], [-4.32, 8.13, 15.06], [-0.74, 9.14, 16.96], [0.03, 4.66, 17.08], [-3.27, 9.15, 17.12], [2.57, 4.67, 17.24], [0.01, 1.11, 19.13], [3.32, 5.69, 19.13], [-4.07, 7.83, 19.13], [-1.02, 12.58, 19.13], [2.57, 4.67, 21.03], [-3.27, 9.15, 21.14], [0.03, 4.66, 21.19], [-0.74, 9.14, 21.3], [3.31, 5.79, 23.2], [0.01, 1.21, 23.2], [-0.76, 12.88, 23.2], [-4.32, 8.13, 23.2], [-0.74, 9.15, 25.09], [0.07, 4.69, 25.21], [-3.28, 9.11, 25.29], [2.62, 4.67, 25.4], [-0.14, 1.21, 27.24], [3.5, 5.71, 27.23], [-4.2, 7.79, 27.25], [-0.85, 12.54, 27.44], [2.82, 4.74, 29.14], [-3.58, 9.11, 29.32], [0.32, 5.25, 29.35], [-1.1, 8.45, 29.25], [-3.08, 6.31, 7.43], [0.28, 7.78, 7.45], [-0.7, 5.94, 6.82], [2.26, 8.34, 6.73], [-0.75, 2.23, 8.9], [0.03, 11.56, 8.85], [3.3, 9.13, 8.88], [-4.04, 4.67, 9.11], [0.05, 7.93, 11.07], [-3.29, 5.68, 11.0], [2.58, 7.85, 10.97], [-1.01, 5.62, 10.98], [-4.04, 4.67, 12.89], [3.33, 9.15, 13.01], [0.03, 11.56, 13.05], [-0.74, 2.24, 13.17], [-3.3, 5.79, 15.06], [0.01, 8.12, 15.06], [-0.76, 5.97, 15.06], [2.29, 8.13, 15.06], [-0.74, 2.24, 16.96], [0.03, 11.56, 17.08], [3.33, 9.15, 17.12], [-4.04, 4.67, 17.24], [0.01, 8.01, 19.13], [-3.29, 5.69, 19.13], [2.54, 7.83, 19.13], [-1.02, 5.68, 19.13], [-4.04, 4.67, 21.03], [3.33, 9.15, 21.14], [0.03, 11.56, 21.19], [-0.74, 2.24, 21.3], [-3.3, 5.79, 23.2], [0.01, 8.12, 23.2], [-0.76, 5.97, 23.2], [2.29, 8.13, 23.2], [-0.77, 2.28, 25.05], [0.01, 11.6, 25.24], [3.3, 9.14, 25.23], [-4.07, 4.65, 25.31], [0.08, 7.81, 27.08], [-3.44, 5.67, 27.24], [2.65, 7.86, 27.35], [-1.14, 5.51, 27.27], [-4.26, 4.5, 29.05], [-2.52, 2.68, 28.6], [-0.13, 10.69, 29.13], [-0.22, 2.68, 29.34], [-4.26, 9.02, 46.99], [-0.29, 3.5, 47.03], [3.67, 4.88, 44.05], [-4.26, 9.02, 44.04], [-4.25, 9.02, 41.04], [3.68, 4.88, 41.04], [3.68, 4.88, 38.02], [-4.25, 9.02, 38.02], [-4.23, 9.0, 35.0], [3.65, 4.86, 35.01], [3.68, 4.95, 31.98], [-4.19, 8.99, 31.92], [4.99, 7.64, 46.99], [2.35, 9.02, 47.03], [-0.29, 3.5, 44.05], [4.99, 7.64, 44.04], [5.0, 7.64, 41.04], [-0.29, 3.49, 41.04], [-0.29, 3.49, 38.02], [5.0, 7.64, 38.02], [4.98, 7.61, 35.02], [-0.27, 3.47, 35.08], [-0.38, 3.33, 32.13], [4.92, 7.58, 32.12], [-2.94, 4.88, 46.99], [-5.58, 6.26, 47.03], [-1.61, 7.64, 44.05], [-2.94, 4.88, 44.04], [-2.93, 4.88, 41.04], [-1.61, 7.64, 41.04], [-1.61, 7.64, 38.02], [-2.93, 4.88, 38.02], [-2.93, 4.88, 35.04], [-1.58, 7.67, 35.02], [-1.58, 7.6, 32.0], [-2.88, 4.88, 32.19], [-0.29, 10.4, 46.99], [3.67, 4.88, 47.03], [-5.58, 6.26, 44.05], [-0.29, 10.4, 44.04], [-0.29, 10.4, 41.04], [-5.58, 6.26, 41.04], [-5.58, 6.26, 38.02], [-0.29, 10.4, 38.02], [-0.28, 10.44, 34.98], [-5.57, 6.28, 34.99], [-5.52, 6.28, 31.9], [-0.24, 10.56, 31.98], [1.03, 6.26, 46.99], [-1.62, 7.64, 47.03], [2.35, 9.02, 44.05], [1.03, 6.26, 44.04], [1.03, 6.26, 41.04], [2.36, 9.02, 41.04], [2.36, 9.02, 38.02], [1.03, 6.26, 38.02], [1.01, 6.23, 34.97], [2.32, 9.0, 34.98], [2.37, 9.1, 31.99], [0.93, 6.14, 31.87]], "relaxed_positions_A": [[3.53, 6.31, 7.43], [0.28, 0.88, 7.45], [-0.7, 12.84, 6.82], [-4.35, 8.34, 6.73], [-0.75, 9.13, 8.9], [0.03, 4.65, 8.85], [-3.31, 9.13, 8.88], [2.57, 4.67, 9.11], [0.05, 1.03, 11.07], [3.32, 5.68, 11.0], [-4.03, 7.85, 10.97], [-1.01, 12.52, 10.98], [2.57, 4.67, 12.89], [-3.27, 9.15, 13.01], [0.03, 4.66, 13.05], [-0.74, 9.14, 13.17], [3.31, 5.79, 15.06], [0.01, 1.21, 15.06], [-0.76, 12.88, 15.06], [-4.32, 8.13, 15.06], [-0.74, 9.14, 16.96], [0.03, 4.66, 17.08], [-3.27, 9.15, 17.12], [2.57, 4.67, 17.24], [0.01, 1.11, 19.13], [3.32, 5.69, 19.13], [-4.07, 7.83, 19.13], [-1.02, 12.58, 19.13], [2.57, 4.67, 21.03], [-3.27, 9.15, 21.14], [0.03, 4.66, 21.19], [-0.74, 9.14, 21.3], [3.31, 5.79, 23.2], [0.01, 1.21, 23.2], [-0.76, 12.88, 23.2], [-4.32, 8.13, 23.2], [-0.74, 9.15, 25.08], [0.07, 4.68, 25.23], [-3.27, 9.11, 25.3], [2.62, 4.67, 25.39], [-0.14, 1.2, 27.26], [3.5, 5.71, 27.24], [-4.21, 7.79, 27.24], [-0.86, 12.52, 27.44], [2.81, 4.74, 29.13], [-3.59, 9.1, 29.34], [0.32, 5.29, 29.39], [-1.1, 8.43, 29.24], [-3.08, 6.31, 7.43], [0.28, 7.78, 7.45], [-0.7, 5.94, 6.82], [2.26, 8.34, 6.73], [-0.75, 2.23, 8.9], [0.03, 11.56, 8.85], [3.3, 9.13, 8.88], [-4.04, 4.67, 9.11], [0.05, 7.93, 11.07], [-3.29, 5.68, 11.0], [2.58, 7.85, 10.97], [-1.01, 5.62, 10.98], [-4.04, 4.67, 12.89], [3.33, 9.15, 13.01], [0.03, 11.56, 13.05], [-0.74, 2.24, 13.17], [-3.3, 5.79, 15.06], [0.01, 8.12, 15.06], [-0.76, 5.97, 15.06], [2.29, 8.13, 15.06], [-0.74, 2.24, 16.96], [0.03, 11.56, 17.08], [3.33, 9.15, 17.12], [-4.04, 4.67, 17.24], [0.01, 8.01, 19.13], [-3.29, 5.69, 19.13], [2.54, 7.83, 19.13], [-1.02, 5.68, 19.13], [-4.04, 4.67, 21.03], [3.33, 9.15, 21.14], [0.03, 11.56, 21.19], [-0.74, 2.24, 21.3], [-3.3, 5.79, 23.2], [0.01, 8.12, 23.2], [-0.76, 5.97, 23.2], [2.29, 8.13, 23.2], [-0.77, 2.27, 25.05], [0.01, 11.6, 25.25], [3.29, 9.14, 25.24], [-4.07, 4.65, 25.3], [0.09, 7.81, 27.08], [-3.44, 5.67, 27.23], [2.66, 7.86, 27.35], [-1.14, 5.5, 27.27], [-4.27, 4.49, 29.02], [-2.52, 2.69, 28.62], [-0.14, 10.69, 29.18], [-0.21, 2.69, 29.34], [-4.27, 9.01, 46.99], [-0.3, 3.49, 47.04], [3.67, 4.87, 44.05], [-4.27, 9.02, 44.04], [-4.26, 9.01, 41.04], [3.67, 4.87, 41.04], [3.67, 4.87, 38.02], [-4.26, 9.01, 38.02], [-4.24, 9.0, 35.02], [3.64, 4.85, 35.0], [3.67, 4.95, 31.99], [-4.19, 8.99, 31.91], [4.99, 7.63, 46.99], [2.34, 9.01, 47.04], [-0.3, 3.49, 44.05], [4.99, 7.64, 44.04], [4.99, 7.63, 41.04], [-0.3, 3.49, 41.04], [-0.3, 3.49, 38.02], [4.99, 7.63, 38.02], [4.98, 7.61, 35.03], [-0.27, 3.47, 35.07], [-0.39, 3.34, 32.15], [4.91, 7.58, 32.11], [-2.94, 4.87, 46.99], [-5.59, 6.25, 47.04], [-1.62, 7.64, 44.05], [-2.94, 4.88, 44.04], [-2.94, 4.87, 41.04], [-1.62, 7.63, 41.04], [-1.62, 7.63, 38.02], [-2.94, 4.87, 38.02], [-2.94, 4.88, 35.05], [-1.59, 7.67, 35.01], [-1.59, 7.59, 32.02], [-2.88, 4.88, 32.18], [-0.3, 10.39, 46.99], [3.66, 4.87, 47.04], [-5.59, 6.26, 44.05], [-0.3, 10.4, 44.04], [-0.3, 10.39, 41.04], [-5.58, 6.25, 41.04], [-5.58, 6.25, 38.02], [-0.3, 10.39, 38.02], [-0.29, 10.44, 35.0], [-5.57, 6.28, 34.99], [-5.52, 6.28, 31.94], [-0.25, 10.57, 31.96], [1.02, 6.25, 46.99], [-1.62, 7.63, 47.04], [2.34, 9.02, 44.05], [1.02, 6.26, 44.04], [1.03, 6.25, 41.04], [2.35, 9.01, 41.04], [2.35, 9.01, 38.02], [1.03, 6.25, 38.02], [1.01, 6.23, 35.0], [2.31, 8.99, 34.98], [2.36, 9.08, 32.01], [0.92, 6.15, 31.87]], "largest_force_eV_per_A": 0.056}, "run_times": ["structure search with the learned potential PET-MAD and D3 (156 atoms): 257 s on 16 vCPUs (Intel Xeon).", "r²SCAN+rVV10 potentials and edges of a bulk crystal in our DFT code, 2 runs (2 to 16 atoms): 4 to 10 s each on 16 vCPUs (AMD EPYC).", "HSE06 band edges of a bulk crystal in our DFT code, 2 runs (2 to 16 atoms): 4 to 14 s each on 16 vCPUs (AMD EPYC).", "r²SCAN+rVV10 relaxation of a slab in our DFT code, 5 runs (60 to 156 atoms): 32 to 402 s each on 16 vCPUs (AMD EPYC).", "r²SCAN+rVV10 single point of a slab in our DFT code, 5 runs (60 to 156 atoms): 23 to 141 s each on 16 vCPUs (AMD EPYC)."]}